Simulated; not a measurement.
{"formula": "LaGaPoO6", "space_group": "P-31c", "property": "orbital make-up of the electronic states", "method": {"name": "r²SCAN, with Löwdin's projections of the states", "program": "our DFT code", "known_error": "In our tests on 61 crystals, our DFT code and VASP agreed within 0.05 eV on a centre and 1 point on a share nine times in ten, but another choice of orbitals often changes a share by 10 to 60% of itself, and typically moves a centre by 0.1 eV, or by 0.3 for an early metal's d and 0.7 for a metal's p."}, "notes": ["Our DFT code projects the states on free atoms' orbitals, made orthogonal by Löwdin's method, and our own script averages over energy, so counts and shares are approximate.", "A shell's centre is the mean energy of the middle 80% of its filled states, over all its element's atoms, and its marks are the means around their 10% and 90% points. Its count includes its share of the bonds, so a formally empty shell has one too.", "What a shell has below the lowest energy that is counted, as in the 2s bands of N, O and F, is left out, so its count can be short.", "Energies are from the valence-band top, and states are counted down to −12 eV, or −17 for Ga 4s. A shell may have gaps between its marks, so its centre is a mean and needn't be a level. Weight in a distant band can pull a mark far out, and the centre too.", "The shares of the highest filled and the lowest empty state are means over any states that are degenerate with them. Those within 0.3 eV can differ, since a flatter band nearby can outweigh that state.", "The rest of the states lies in shells that aren't named, such as most elements' outer s, or in no orbital, as between the atoms. At the lowest empty state it is so large that the named shells are a poor description. Most metals' empty p shells aren't projected on, so their neighbours' counts and shares take in part of that weight.", "The d shell of La is wide enough to take in part of the neighbours' states, so its weight in the filled states can be too high.", "The f shell of La is empty in the free atom, so its count is mixed in from other states, and its weight in the filled states depends much on the projection.", "These states are calculated without spin–orbit coupling, which would split Po 6p.", "The remaining notes are on the crystal's structure and ground state.", "Nearly all the compounds of Po from which the hull is built are copies of like elements' compounds, so a missing competing phase is likelier than usual."], "caution": "The crystal's structure or ground state is in some doubt; see the notes after the results.", "structure": {"cell": {"a": 5.277, "c": 10.53}, "sites": [["La", "2b", 0, 0, 0], ["Ga", "2c", "1/3", "2/3", 0.25], ["Po", "2d", "2/3", "1/3", 0.25], ["O", "12i", 0.0072, 0.3729, 0.1429]], "relaxed_in": "r²SCAN", "starting_structure": "a guess, made by putting other elements into another crystal's structure, with its cell estimated from like compounds, by learned potentials and a fit to DFT's volumes"}, "values": {"filled_shells": {"La 5d": {"electrons_per_atom": 1.0, "centre_eV": -2.21, "lower_mark_eV": -4.6, "upper_mark_eV": -0.7}, "La 4f": {"electrons_per_atom": 0.2, "centre_eV": -1.16, "lower_mark_eV": -3.9, "upper_mark_eV": -0.3}, "Ga 4s": {"electrons_per_atom": 0.5, "centre_eV": -4.92, "lower_mark_eV": -7.4, "upper_mark_eV": -4.7}, "Ga 4p": {"electrons_per_atom": 0.7, "centre_eV": -3.01, "lower_mark_eV": -4.6, "upper_mark_eV": -1.7}, "Po 6p": {"electrons_per_atom": 1.3, "centre_eV": -4.22, "lower_mark_eV": -4.7, "upper_mark_eV": -2.9}, "O 2p": {"electrons_per_atom": 4.9, "centre_eV": -1.66, "lower_mark_eV": -4.5, "upper_mark_eV": -0.3}}, "shares_within_0.3_eV_of_the_valence_band_top_percent": {"O 2p": 96, "La 5d": 1, "La 4f": 1, "the rest": 3}, "shares_within_0.3_eV_of_the_conduction_band_bottom_percent": {"O 2p": 59, "La 5d": 2, "La 4f": 2, "Ga 4s": 1, "the rest": 36}, "shares_of_the_highest_filled_state_percent": {"O 2p": 96, "La 5d": 1, "the rest": 3}, "shares_of_the_lowest_empty_state_percent": {"O 2p": 54, "Ga 4s": 2, "the rest": 44}}, "ground_state": {"method": "r²SCAN", "program": "our DFT code", "energy_above_hull_meV_per_atom": 32, "magnetic_order": "none"}, "notes_on_the_results": {"notes": ["The remaining notes are on the crystal's structure and ground state.", "Spin–orbit coupling narrows the gap in r²SCAN little, if at all. In our tests on such compounds of Pb, Bi or Po, that gap was typically 20 to 30% narrower than HSE06's, which may itself be too wide."]}, "run_times": {"this_property": ["Our DFT code, r²SCAN single point with density of states (18 atoms, 108 k-points, 864-point k-mesh for the density of states): 24 s on 16 vCPUs (Intel Xeon)."]}}